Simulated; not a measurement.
{"capacitor": "A film of wurtzite Al₀.₆₇Sc₀.₃₃N (0001), 8 cation planes thick, at the polar bulk's lattice, between Pt(111) electrodes, polarised upwards, with one added H atom in the bottom electrode", "model": "It's a periodic stack at 0 K, which starts as one domain with abrupt, coherent interfaces, though the search may move their outermost anions. One slab of the electrode joins the film's top to the next image's bottom, which shorts the capacitor. The cell's area is 55.3 Å², each plane has 6 of the film's cations, and the electrodes are strained onto it. The alloy is one ordered arrangement, with the same composition in every layer, and its rarer cations in zigzag chains of neighbours across the film, so its gap can differ from a random alloy's. Unless a change is named, the film starts stoichiometric, in whole bilayers. Polarisation is counted from the flat, layered form's, so it points to the metal-polar face.", "method": "Plane-wave PAW DFT in VASP 6.6.1 at 520 eV, with 3 irreducible k-points, Gaussian smearing of 0.15 eV and no spin. For each face the learned potential PET-MAD proposed structures, from a basin-hopping search of the registry and the outermost atoms' places, at one orientation of the electrode. Where it found several low ones, they were ranked by three DFT steps each, in a film of 6 cation planes whose middle was held as in the bulk. The whole stack's atoms and its third cell vector were then relaxed in r²SCAN+rVV10, with PET-MAD proposing the steps. Every other method is a single point on that structure. In that relaxed stack PET-MAD tried 24 places for the atom. After three DFT steps its best starts had 0.00 eV and 0.07 eV over the one that was relaxed in r²SCAN+rVV10, as a neutral cell. The defect repeats every 55 Å² (1.8×10¹⁴ cm⁻²), with its nearest image 5.6 Å away. A defect can trade electrons with the electrodes, and a charged one is then a sheet of charge, which can cost more than a dilute one would. The H comes from H₂ at 0 K, with no zero-point energy or correction of the molecule's binding. Where atoms took each other's sites, the defect is given where it ended. The bands' shifts are those of the electrostatic potential at the cations. A barrier is the distance from the Fermi level to the film's band edge, extrapolated to its outermost cations along the straight line of the electrostatic potential at its middle's atoms, whose slope is the field. In a polar (001) fluorite that line is fitted with a tail from each face, which falls to 31% a plane, so its field is the one that the middle would have without the faces' distortions. r²SCAN+rVV10's edges are those of a crystal that repeats the film's middle, on a Γ-centred mesh and without spin–orbit coupling. A layer's offset is null where it lacks a fifth or more of the bulk's anions.", "known_errors": "These energies have no measured values to be checked against. Faces of nearly the same energy can have very different barriers, and the search can miss a lower one. Between HfO₂, Hf₀.₅Zr₀.₅O₂ and ZrO₂ on one electrode, beyond the usual shift between those films, 30% of the barriers differed by over 0.25 eV (14% of their mean), and the worst by 2.5 eV, which can reverse the change on switching. So such a difference may come from the face that was found, and not from the film or electrode.", "numerical_checks": "The relaxation took 3 DFT points, and left a largest force of 0.026 eV/Å. A single point with spin ended with moments of up to 0.18 µB, on Pt, and an energy 0.018 eV a cell lower.", "the_film's_bulk": {"lattice": "stress-free", "atoms_in_its_cell": 12, "that_cell's_r²SCAN+rVV10_edges_A": [5.636, 5.657, 4.96], "angles_deg": [90.0, 90.0, 119.9], "gaps_eV": {"r²SCAN+rVV10": 3.28, "PBEsol": 2.8, "LDA": 2.75, "RPBE": 2.94, "TASK": 3.93, "HSE06": 4.2}, "the_polar_phase's_r²SCAN+rVV10_polarisation_across_the_film_uC_per_cm2": 106.3, "its_PBEsol_optical_permittivity": 5.7}, "the_electrodes": {"crystal": "fcc Pt", "face": "Pt(111)", "r²SCAN+rVV10_bulk_a_b_c_A": [3.935, 3.935, 3.935], "principal_strains_to_fit_the_film_percent": [1.8, 1.3], "atomic_planes": 5, "atoms_in_its_first_plane": {"Pt": 8}}, "energy_to_make_it_eV": {"r²SCAN+rVV10": 0.26, "PBEsol": 0.17, "LDA": 0.01, "RPBE": 0.48, "the_methods_agree_in_sign": "too close to tell", "PBEsol_on_a_finer_k-mesh": 0.18, "r²SCAN+rVV10_with_spin": 0.26}, "without_the_defect": {"outcome": "It stays polar, with 102% of the bulk's polarisation across its middle.", "r²SCAN+rVV10_barriers_at_the_bottom_and_top_eV": {"for_electrons": [1.89, 2.22], "for_holes": [1.45, 1.12]}, "r²SCAN+rVV10_upward_field_MV_per_cm": 1.9}, "r²SCAN+rVV10_surroundings": {"the_moved_or_added_atom": {"height_above_the_bottom_cation_plane_A": -4.15, "its_nearest_atoms_A": "Pt 1.82; Pt 1.82; Pt 1.83; Pt 1.89", "Bader_charge_e": -0.07, "depth_past_the_electrode's_first_plane_of_metal_A": 1.57}, "electrons_that_the_electrode's_own_atoms_gain_at_the_bottom_and_top_by_Bader": [-0.04, -0.01], "cation_planes_from_the_bottom": {"height_A": [0.0, 2.51, 5.0, 7.48, 9.97, 12.45, 14.93, 17.47], "cations'_offset_above_their_layer's_anions_A": [0.44, 0.51, 0.52, 0.51, 0.51, 0.51, 0.51, 0.56], "that_offset_in_the_bulk_A": [0.5, 0.5, 0.5, 0.5, 0.5, 0.5, 0.5, 0.5], "states_at_the_Fermi_level_per_eV_and_cation": [0.02, 0.0028, 0.00034, 0.0001, 0.00035, 0.00076, 0.0095, 0.017], "cations'_mean_Bader_charge_e": [2.23, 2.23, 2.23, 2.23, 2.23, 2.23, 2.23, 2.19], "that_offset_without_the_defect_A": [0.44, 0.52, 0.52, 0.51, 0.51, 0.51, 0.51, 0.56], "the_defect's_shift_of_the_bands_against_the_Fermi_level_eV": [0.01, 0.03, 0.03, 0.02, 0.02, 0.01, 0.0, 0.0]}}, "r²SCAN+rVV10_structure": {"formula": "Sc16N48Al32Pt40H1", "cell_A": [[5.636, 0.0, 0.0], [0.0, 9.81, 0.0], [1.634, -0.745, 31.534]], "only_these_atoms_are_printed": "those within 4.5 Å of the defect", "atoms_x_y_z_A": "Pt 0.05 1.73 -7.14; Pt 2.87 1.69 -7.13; Pt 1.45 9.05 -7.12; Pt 4.28 9.04 -7.11; Pt 2.85 6.60 -7.10; Pt 4.30 0.91 -4.96; Pt 2.91 3.30 -4.91; Pt 1.45 0.97 -4.90; Pt 0.10 8.18 -4.89; Pt 1.40 5.75 -4.89; Pt 4.30 5.81 -4.87; Pt 2.87 8.17 -4.84; Pt 0.05 3.37 -4.83; H 2.91 0.04 -4.15; Pt 0.02 0.05 -2.85; Pt 4.34 2.36 -2.53; Pt 1.53 2.62 -2.53; Pt 4.37 7.52 -2.52; Pt 1.53 7.25 -2.52; Pt 2.64 9.79 -2.34; N 4.62 1.88 -0.51; N 4.62 7.99 -0.50; N 2.14 0.03 -0.24"}, "run_times": ["r²SCAN+rVV10 relaxation of the film's bulk crystal in VASP (12 atoms): 1,844 s on 32 vCPUs (AMD EPYC).", "r²SCAN+rVV10, PBEsol, LDA, RPBE, TASK band edges of the film's bulk crystal in VASP (12 atoms): 82 s on 32 vCPUs (Intel Xeon).", "HSE06 band edges of the film's bulk crystal in VASP (12 atoms): 927 s on 32 vCPUs (AMD EPYC).", "r²SCAN+rVV10 Berry phases and PBEsol optical permittivity of the film's bulk crystal in VASP (12 atoms): 672 s on 32 vCPUs (AMD EPYC).", "r²SCAN+rVV10 relaxation of an electrode's bulk crystal in VASP (4 atoms): 309 s on 16 vCPUs (AMD EPYC).", "r²SCAN+rVV10 relaxation and single points of a molecule in VASP (2 atoms): 117 s on 16 vCPUs (AMD EPYC).", "search for an interface's structure with the learned potential PET-MAD, 2 runs (88 atoms): 387 to 503 s each on 32 vCPUs (AMD EPYC, Intel Xeon).", "first relaxation of a capacitor with the learned potential PET-MAD, 7 runs (112 to 136 atoms): 14 to 24 s each on 8 vCPUs (AMD EPYC).", "r²SCAN+rVV10 relaxation of a capacitor in VASP, with steps from PET-MAD, 9 runs (112 to 137 atoms): 1,285 to 2,912 s each on 32 vCPUs (AMD EPYC, Intel Xeon).", "search for a defect's site with the learned potential PET-MAD (136 atoms): 70 s on 32 vCPUs (Intel Xeon).", "r²SCAN+rVV10 single point of a capacitor in VASP, with Bader charges by critic2, 2 runs (136 to 137 atoms): 1,056 to 1,727 s each on 32 vCPUs (AMD EPYC).", "PBEsol, LDA, RPBE single points of a capacitor in VASP, 2 runs (136 to 137 atoms): 996 to 1,281 s each on 32 vCPUs (AMD EPYC, Intel Xeon).", "PBEsol single point of a capacitor in VASP, 2 runs (136 to 137 atoms): 925 to 1,068 s each on 32 vCPUs (AMD EPYC).", "r²SCAN+rVV10 single point of a capacitor with spin in VASP, 2 runs (136 to 137 atoms): 1,898 to 4,445 s each on 32 vCPUs (AMD EPYC, Intel Xeon).", "TASK single point of a capacitor in VASP (136 atoms): 928 s on 32 vCPUs (Intel Xeon).", "r²SCAN+rVV10 band edges and Berry phase of a crystal that repeats the film's middle in VASP (12 atoms): 83 s on 32 vCPUs (AMD EPYC)."]}